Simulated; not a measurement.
{"series": "S at the Σ11 (113)[1-10] symmetric tilt boundary of fcc metals", "what_changes": "the host", "about": "These values are gathered from the members' own records, and the series may have further members that aren't given here. A pair of members is compared in the methods that have both. The methods disagree on it if two put it in opposite orders, each by more than any stated margin, and it's otherwise too close to tell if one is within that margin. Signs are counted likewise. A percentage is null where the mean size is within the margin. Agreement between methods doesn't show that they're right.", "quantities": [{"quantity": "segregation energy, in eV: the guest's lowest form at the boundary less its lowest in the bulk, so negative where it's bound", "methods_and_checks": ["r²SCAN relaxations, from a learned potential's search, with the other methods as single points on those structures, scaled to their own lattices. They're at 0 K, with one guest in a small periodic cell. In our tests on 14 cases in metals, twice the area moved the lowest segregation energy by 0.04 eV on average (6% of the mean size, and at most 0.20 eV), and the change in the work of separation by 0.05 eV on average (5% of the mean size, and at most 0.39 eV). Harder searches on other potentials found a form over 0.05 eV lower, in the bulk or at the boundary, in none of 40 random cases, and on the faces in 1 of 40. This sort missed its lab check, of segregation energies in metals. Differences between guests' enthalpies in one metal were off by 0.43 eV, or 139% of their measured size. The median of three of our higher-energy boundaries stood for a polycrystal. Ours is the lowest site's energy at 0 K, while a measurement is made hot, and averages over many sites."], "members": [{"member": "Cu", "r²SCAN": -0.38, "PBEsol": -0.35, "RPBE": -0.3}, {"member": "Rh", "r²SCAN": -0.64, "PBEsol": -0.68, "RPBE": -0.64}, {"member": "Ag", "r²SCAN": -0.09, "PBEsol": -0.13, "RPBE": -0.08}, {"member": "Ir", "r²SCAN": -0.9, "PBEsol": -0.88, "RPBE": -0.8}, {"member": "Au", "r²SCAN": -0.3, "PBEsol": -0.35, "RPBE": -0.27}], "agreement": {"margin": 0.05, "all methods": {"on_each_member's_sign": {"agree": 5, "disagree": 0}, "on_each_pair's_order": {"agree": 9, "disagree": 0, "too_close_to_tell": 1}}, "PBEsol against r²SCAN": {"on_each_member's_sign": {"agree": 5, "disagree": 0}, "on_each_pair's_order": {"agree": 9, "disagree": 0, "too_close_to_tell": 1}, "mean_difference": -0.016, "mean_absolute_difference_as_percent_of_the_mean_size": 7.8, "mean_absolute_difference_in_changes_between_members_as_percent_of_their_mean_size": 11.2}, "RPBE against r²SCAN": {"on_each_member's_sign": {"agree": 5, "disagree": 0}, "on_each_pair's_order": {"agree": 9, "disagree": 0, "too_close_to_tell": 1}, "mean_difference": 0.044, "mean_absolute_difference_as_percent_of_the_mean_size": 9.5, "mean_absolute_difference_in_changes_between_members_as_percent_of_their_mean_size": 13.8}}}, {"quantity": "change in the ideal work of separation, in eV for each guest, when the boundary is parted into two free faces, with the guest in its lowest form on or just under either face", "methods_and_checks": ["r²SCAN relaxations, from a learned potential's search, with the other methods as single points on those structures, scaled to their own lattices. They're at 0 K, with one guest in a small periodic cell. In our tests on 14 cases in metals, twice the area moved the lowest segregation energy by 0.04 eV on average (6% of the mean size, and at most 0.20 eV), and the change in the work of separation by 0.05 eV on average (5% of the mean size, and at most 0.39 eV). Harder searches on other potentials found a form over 0.05 eV lower, in the bulk or at the boundary, in none of 40 random cases, and on the faces in 1 of 40. This sort passed its lab check, of the sign of a guest's effect on cohesion in metals. Most of those measurements are loose, and the size of the change is unchecked."], "members": [{"member": "Cu", "r²SCAN": -2.23, "PBEsol": -2.04, "RPBE": -1.95}, {"member": "Rh", "r²SCAN": -3.08, "PBEsol": -3.07, "RPBE": -2.79}, {"member": "Ag", "r²SCAN": -1.26, "PBEsol": -1.28, "RPBE": -1.1}, {"member": "Ir", "r²SCAN": -4.09, "PBEsol": -3.93, "RPBE": -3.83}, {"member": "Au", "r²SCAN": -1.67, "PBEsol": -1.69, "RPBE": -1.53}], "agreement": {"margin": 0.05, "all methods": {"on_each_member's_sign": {"agree": 5, "disagree": 0}, "on_each_pair's_order": {"agree": 10, "disagree": 0}}, "PBEsol against r²SCAN": {"on_each_member's_sign": {"agree": 5, "disagree": 0}, "on_each_pair's_order": {"agree": 10, "disagree": 0}, "mean_difference": 0.064, "mean_absolute_difference_as_percent_of_the_mean_size": 3.2, "mean_absolute_difference_in_changes_between_members_as_percent_of_their_mean_size": 8.5}, "RPBE against r²SCAN": {"on_each_member's_sign": {"agree": 5, "disagree": 0}, "on_each_pair's_order": {"agree": 10, "disagree": 0}, "mean_difference": 0.226, "mean_absolute_difference_as_percent_of_the_mean_size": 9.2, "mean_absolute_difference_in_changes_between_members_as_percent_of_their_mean_size": 5.9}}}]}